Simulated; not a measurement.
{"title": "Ordered monolayers of R–SH (R = phenyl) on bare Ru(0001)", "method": "Plane-wave PAW DFT in VASP 6.6.1, at 0 K with no vibrations. rev-vdW-DF2 relaxed the structures, and r²SCAN+rVV10, optB88-vdW and BEEF-vdW are single points on those. The three vdW-DFs use VASP's recommended PAW datasets at 500 eV, and r²SCAN+rVV10 harder ones at 600 eV. The single points have real-space projectors, a dipole correction and on a metal a finer mesh of k-points than the relaxations. Smearing is Gaussian, of 0.15 eV on a metal and otherwise 0.03, and energies are extrapolated to none. At each density, rigid molecules with extended chains were packed from random starts, the learned potential PET-MAD-S with D3 relaxed and varied the best of those, and DFT relaxed the lowest few. The free molecule is the lowest of up to four conformers, with its chain extended. Further searches started with a ring lying flat on the face, and at each density also with an upright molecule beside it. That one had to stay bound to the face.", "known_errors": "This kind of calculation missed our marks against measured monolayers, each of which was compared at its measured density, or else at the one with the lowest energy per molecule. For 33 layers the change of work function was off by 0.5 to 0.6 eV (69 to 87%, by the functional), mostly too negative, which is about as poor as guessing one value. Only 8 of those were measured from a clean face, and there rev-vdW-DF2 was off by 0.4 eV (56%). The tilts of 22 were off by 23° (109%), mostly too large. The thicknesses of 13 were off by 18%, and the densities of 18 by 19%, both mostly too small. The energies are unchecked. A second, harder search of 55 random layers found a packing over 0.1 eV lower for 3 of them, by up to 0.3 eV (16%). It moved their changes of work function, which depend strongly on the packing, by about 0.14 eV (12%) on average, and by up to 1.6 eV. Finer k-points moved 16 layers' energies by at most 0.02 eV (0.3% on average). The layer is a perfect crystal with at most three molecules in its cell, on a flat face. So small a cell can space the heads unevenly, which overstates a layer's crowding. A real layer has disordered chains, domains and pinholes, and may rebuild the face, as thiolates do on Cu, Ag and Au by binding adatoms. The search started from the stated form of the head, with acidic protons free to move, so another form may be lower. No barrier to forming the layer, or to its falling apart, was calculated. The energies leave out the entropy that a gas loses on binding, and any solvent, so they don't by themselves say which density forms. ", "face": {"name": "bare Ru(0001)", "made": "The slab was cut from the bulk crystal, with 4 atomic layers. The lowest 2 are held at the bulk's places. It keeps the lattice constants of r²SCAN+rVV10, and was relaxed again in each layer's own cell."}, "molecule": {"formula": "C₆H₆S", "smiles": "Sc1ccccc1", "R": "phenyl"}, "equation": "R–SH → RS* + ½ H₂", "notation": "* marks what is on the face, and a negative energy is downhill from the clean face and the gas. A tilt is from the face's normal, and the thickness runs from the clean face's highest atom to each molecule's highest, both other than H, and is averaged over the cell's molecules. The change of work function is that of the vacuum level over the face, against that under the slab.", "layers": [{"molecules_per_nm²": 4.54, "area_per_molecule_Å²": 22.0, "molecules_in_the_cell": 2, "k_points": "5×9", "energy_of_the_equation_per_molecule_eV": {"rev-vdW-DF2": -2.43, "r²SCAN+rVV10": -2.65, "optB88-vdW": -2.42, "BEEF-vdW": -1.91}, "energy_per_area_in_rev-vdW-DF2_eV_per_nm²": -11.0, "change_of_work_function_eV": {"rev-vdW-DF2": -2.22, "r²SCAN+rVV10": -2.21, "optB88-vdW": -2.15, "BEEF-vdW": -2.01}, "work_function_of_the_clean_slab_eV": {"rev-vdW-DF2": 5.33, "r²SCAN+rVV10": 5.16, "optB88-vdW": 5.32, "BEEF-vdW": 5.23}, "tilt_of_each_tail_degrees": [3, 5], "thickness_Å": 6.3, "each_molecule's_bonds_to_the_face_Å": ["S–Ru 2.30, S–Ru 2.31, S–Ru 2.33", "S–Ru 2.30, S–Ru 2.31, S–Ru 2.33"], "packings_relaxed_with_the_potential": 55, "DFT's_other_packings_above_it_eV_per_molecule": [0.03, 0.04]}, {"molecules_per_nm²": 3.97, "area_per_molecule_Å²": 25.2, "molecules_in_the_cell": 2, "k_points": "4×9", "energy_of_the_equation_per_molecule_eV": {"rev-vdW-DF2": -2.58, "r²SCAN+rVV10": -2.79, "optB88-vdW": -2.49, "BEEF-vdW": -1.78}, "energy_per_area_in_rev-vdW-DF2_eV_per_nm²": -10.2, "change_of_work_function_eV": {"rev-vdW-DF2": -1.89, "r²SCAN+rVV10": -1.89, "optB88-vdW": -1.83, "BEEF-vdW": -1.68}, "work_function_of_the_clean_slab_eV": {"rev-vdW-DF2": 5.34, "r²SCAN+rVV10": 5.17, "optB88-vdW": 5.32, "BEEF-vdW": 5.23}, "tilt_of_each_tail_degrees": [68, 19], "thickness_Å": 4.9, "each_molecule's_bonds_to_the_face_Å": ["C–Ru 2.29, S–Ru 2.34, C–Ru 2.35, C–Ru 2.36, S–Ru 2.40, C–Ru 2.46, C–Ru 2.63, S–Ru 2.86", "S–Ru 2.34, S–Ru 2.36, S–Ru 2.36"], "packings_relaxed_with_the_potential": 71, "DFT's_other_packings_above_it_eV_per_molecule": [0.13, 0.17, 0.18], "doubts": ["Some of these results are doubtful; see the notes after them."], "notes_on_the_results": {"doubts": ["A ring has leant over, and binds the metal through its own carbons, so its values are unlike an upright layer's, which in BEEF-vdW is often the lower."]}}, {"molecules_per_nm²": 3.17, "area_per_molecule_Å²": 31.5, "molecules_in_the_cell": 2, "k_points": "5×6", "energy_of_the_equation_per_molecule_eV": {"rev-vdW-DF2": -3.09, "r²SCAN+rVV10": -3.32, "optB88-vdW": -2.91, "BEEF-vdW": -2.21}, "energy_per_area_in_rev-vdW-DF2_eV_per_nm²": -9.8, "change_of_work_function_eV": {"rev-vdW-DF2": -1.77, "r²SCAN+rVV10": -1.74, "optB88-vdW": -1.71, "BEEF-vdW": -1.56}, "work_function_of_the_clean_slab_eV": {"rev-vdW-DF2": 5.35, "r²SCAN+rVV10": 5.17, "optB88-vdW": 5.32, "BEEF-vdW": 5.23}, "tilt_of_each_tail_degrees": [87, 20], "thickness_Å": 4.1, "each_molecule's_bonds_to_the_face_Å": ["C–Ru 2.22, C–Ru 2.22, C–Ru 2.23, C–Ru 2.24, C–Ru 2.32, C–Ru 2.35, S–Ru 2.39, S–Ru 2.42, S–Ru 3.00", "S–Ru 2.32, S–Ru 2.32, S–Ru 2.38"], "packings_relaxed_with_the_potential": 51, "doubts": ["Some of these results are doubtful; see the notes after them."], "notes_on_the_results": {"doubts": ["A ring has leant over, and binds the metal through its own carbons, so its values are unlike an upright layer's, which in BEEF-vdW is often the lower."]}}], "between_the_densities": {"molecules_per_nm²_with_the_lowest_energy_per_molecule": {"rev-vdW-DF2": 3.17, "r²SCAN+rVV10": 3.17, "optB88-vdW": 3.17, "BEEF-vdW": 3.17}, "one_density_is_within_0.05_eV_of_the_lowest_in_every_method": true, "energy_of_each_added_molecule_eV": {"from 3.17 to 3.97 per nm²": {"rev-vdW-DF2": -0.6, "r²SCAN+rVV10": -0.7, "optB88-vdW": -0.8, "BEEF-vdW": -0.1}, "from 3.97 to 4.54 per nm²": {"rev-vdW-DF2": -1.4, "r²SCAN+rVV10": -1.7, "optB88-vdW": -2.0, "BEEF-vdW": -2.8}}, "note": "An added molecule's energy is a small difference between two layers, which magnifies their errors several times."}, "structure_of_one_layer": {"molecules_per_nm²": 4.54, "cell_Å": [[-9.44, 2.336, 0.0], [0.0, -4.671, 0.0], [0.0, 0.0, 30.0]], "atoms_Å": ["Ru -6.74 -0.78 1.00 held", "Ru -5.39 -1.56 3.13 held", "Ru -6.74 -0.78 5.27", "Ru -5.40 -1.55 7.35", "Ru -8.09 1.56 1.00 held", "Ru -6.74 0.78 3.13 held", "Ru -8.09 1.55 5.27", "Ru -6.78 0.75 7.37", "Ru -4.05 -0.78 1.00 held", "Ru -2.70 -1.56 3.13 held", "Ru -4.04 -0.78 5.27", "Ru -2.69 -1.56 7.34", "Ru -5.39 -3.11 1.00 held", "Ru -4.05 0.78 3.13 held", "Ru -5.40 -3.12 5.25", "Ru -4.05 0.78 7.35", "Ru -1.35 -0.78 1.00 held", "Ru 0.00 -1.56 3.13 held", "Ru -1.34 -0.78 5.25", "Ru 0.04 -1.59 7.38", "Ru -2.70 -3.11 1.00 held", "Ru -1.35 -3.89 3.13 held", "Ru -2.70 -3.11 5.27", "Ru -1.35 -3.89 7.35", "Ru 0.00 -3.11 1.00 held", "Ru -8.09 -1.56 3.13 held", "Ru 0.00 -3.12 5.27", "Ru -8.09 -1.53 7.32", "S -1.31 -0.78 9.05", "C -1.35 -0.83 10.83", "C -2.19 0.06 11.52", "C -2.23 0.00 12.91", "C -1.44 -0.92 13.61", "C -0.62 -1.80 12.91", "C -0.57 -1.77 11.52", "H -2.79 0.78 10.96", "H -2.88 0.70 13.45", "H -1.48 -0.95 14.70", "H -0.03 -2.54 13.45", "H 0.06 -2.46 10.95", "S -5.44 -3.11 9.06", "C -5.59 -3.19 10.83", "C -4.84 -2.32 11.62", "C -4.95 -2.39 13.01", "C -5.81 -3.33 13.60", "C -6.55 -4.20 12.79", "C -6.45 -4.13 11.40", "H -4.18 -1.58 11.15", "H -4.37 -1.70 13.63", "H -5.90 -3.38 14.68", "H -7.20 -4.95 13.25", "H -7.01 -4.81 10.75"]}, "run_times": ["rev-vdW-DF2 relaxation of a molecule in VASP, with the learned potential PET-MAD-S choosing the steps (13 atoms): 258 s on 32 vCPUs (AMD EPYC).", "single points of a molecule in VASP, in rev-vdW-DF2, optB88-vdW, BEEF-vdW (13 atoms): 193 s on 32 vCPUs (AMD EPYC).", "single points of a molecule in VASP, in r²SCAN+rVV10 (13 atoms): 223 s on 32 vCPUs (AMD EPYC).", "rev-vdW-DF2 relaxation of a molecule in VASP, with the learned potential PET-MAD-S choosing the steps (2 atoms): 160 s on 8 vCPUs (AMD EPYC).", "single points of a molecule in VASP, in rev-vdW-DF2, optB88-vdW, BEEF-vdW (2 atoms): 206 s on 8 vCPUs (AMD EPYC).", "single points of a molecule in VASP, in r²SCAN+rVV10 (2 atoms): 183 s on 8 vCPUs (AMD EPYC).", "search over packings with the learned potential PET-MAD-S and D3, 5 runs (52 to 64 atoms): 239 to 621 s each on 32 vCPUs (AMD EPYC).", "rev-vdW-DF2 relaxation in VASP, with the learned potential PET-MAD-S choosing the steps, 8 runs (52 to 64 atoms): 1,270 to 9,226 s each on 32 vCPUs (AMD EPYC, Intel Xeon).", "rev-vdW-DF2 relaxation in VASP, with the learned potential PET-MAD-S choosing the steps, 14 runs (20 to 40 atoms): 1,104 to 5,004 s each on 16 vCPUs (AMD EPYC, Intel Xeon).", "single points in VASP, in rev-vdW-DF2, optB88-vdW, BEEF-vdW, 7 runs (52 to 64 atoms): 2,642 to 3,905 s each on 32 vCPUs (AMD EPYC, Intel Xeon).", "single points in VASP, in rev-vdW-DF2, optB88-vdW, BEEF-vdW, 7 runs (28 to 40 atoms): 2,491 to 7,009 s each on 16 vCPUs (AMD EPYC, Intel Xeon).", "single points in VASP, in r²SCAN+rVV10, 6 runs (28 to 64 atoms): 3,014 to 11,190 s each on 32 vCPUs (AMD EPYC, Intel Xeon).", "single points in VASP, in rev-vdW-DF2, with spin, 3 runs (52 to 64 atoms): 924 to 1,920 s each on 32 vCPUs (AMD EPYC).", "search over packings with the learned potential PET-MAD-S and D3, 2 runs (32 atoms): 149 to 183 s each on 16 vCPUs (AMD EPYC)."]}